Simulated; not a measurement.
{"property": "nucleation of a metal on a surface: a small cluster, flat against heaped", "metal": "Zn", "atoms": 4, "substrate": "α-cristobalite SiO₂(101) with 4.9 F per nm²", "series": ["Zn clusters on α-cristobalite SiO₂(101) with 4.9 F per nm², by the number of atoms", "Clusters of 4 atoms on α-cristobalite SiO₂(101) with 4.9 F per nm², by the metal", "Clusters of 4 Zn atoms, by the substrate"], "slab": "The slab was cut from the bulk crystal, with two sheets of tetrahedra. Its lowest layers are held at the bulk's places, and their cut bonds are capped with H. Its top was annealed with the learned potential PET-MAD-S 1.6, and r²SCAN+rVV10 then chose among several forms. Its cell has 104 atoms.", "method": "Plane-wave PAW DFT, with a dipole correction, a 2×2 k-mesh and 0.03 eV of Gaussian smearing, from which the energies are extrapolated to none. r²SCAN+rVV10 (cutoff 570 eV) chose the structures. PBEsol (510 eV) and rev-vdW-DF2 (510 eV) relaxed those again wherever they give a value, with no wider search. All are on r²SCAN+rVV10's lattice. HSE06+D3(BJ) (510 eV) gives single points on r²SCAN+rVV10's structures. In the DFT code each final energy had a search for lower electronic states with collinear spins, which doesn't try every magnetic order. There is no spin–orbit, zero-point or thermal term, and no vibrations were calculated. The free atom is in each method's lowest state, which needn't be the real atom's.", "search": "The learned potentials PET-MAD-S v1.6.0 and PET-OMat-S v1.0.0 (with D3) and a third one relaxed 470 random, grown and altered starts, and any that split or came within 4.3 Å of its periodic image was dropped. r²SCAN+rVV10 at 450 eV on a 1×1 k-mesh shifted off Γ began to relax 18 of their low structures, and went on with 8, of which 3 had the full settings. A potential also chose some of the relaxations' steps, but every structure here ends on DFT's own forces (at most 0.06 eV/Å, or 0.08 in the other relaxed methods).", "definitions": "A cluster is heaped if an atom sits on top of others, or stands over 1.2 Å above one and clearly further from the slab, so an upright one counts. Any other is called flat, and can be tilted, puckered or even three-dimensional. Either may be a saddle. One under which a bond of the slab has parted counts apart, as reacted. Reactions, alloying and defects weren't searched for. But for their difference, the energies are of the lower of flat and heaped, and a positive binding is a gain.", "known_errors": "This method missed our own marks against measurements. In r²SCAN+rVV10, dimers' binding on metals had a median error of 47% (0.09 eV; always guessing the measured median gives 34%), too strong in 6 of 14, with the right sign in 10 of 11 changes over 0.1 eV. Lone atoms' binding, nearly all on metals, had a median error of 26% (0.53 eV; always guessing the measured median gives 15%), too strong in 21 of 26, with the right sign in 48 of 62 changes over 0.1 eV. Whether the flat cluster of six is the lower gave the observed wetting in 50 of 59 pairs, and wrongly said 'wets' in 9 and 'does not wet' in 0, while guessing that metals alone are wetted gets 50. No nitride, silica or passivated face was among these. A search of twice the effort from another seed, on 25 random pairs of this sort, ended over 0.1 eV lower for 8 of 129 structures and as much higher for 1 (by at most 1.2 eV, or 11% of that one's binding against free atoms). It found 6 forms that the first hadn't, and missed 3. With a denser mesh (and a metal one layer thicker) or a wider sheet, the binding per atom of 12 clusters of four against free atoms moved by at most 0.09 eV (2%). Heaped less flat moved by at most 0.11 eV (10% of its mean size), but for one case whose new search missed the lowest heap, by 2.0 eV.", "note": "Its flat form's atoms differ in height by 1.6 Å, so that form isn't a level layer.", "energies_eV": {"heaped less flat, for the whole cluster (positive if flat is lower)": {"r²SCAN+rVV10": -0.58, "PBEsol": -0.71, "rev-vdW-DF2": -0.33, "HSE06+D3(BJ)": -0.34}, "binding per atom, against lone adatoms": {"r²SCAN+rVV10": 0.3, "PBEsol": 0.37, "rev-vdW-DF2": 0.12, "HSE06+D3(BJ)": 0.09}, "binding of the last atom, against a lone adatom": {"r²SCAN+rVV10": 0.8, "PBEsol": 0.96, "rev-vdW-DF2": 0.4}, "energy per atom over the bulk metal": {"r²SCAN+rVV10": 1.25, "PBEsol": 1.18, "rev-vdW-DF2": 0.87}, "binding per atom, against free atoms": {"r²SCAN+rVV10": 0.43, "PBEsol": 0.4, "rev-vdW-DF2": 0.23, "HSE06+D3(BJ)": 0.34}, "binding against two clusters, of 2 and 2 atoms": {"r²SCAN+rVV10": 1.04, "PBEsol": 1.25, "rev-vdW-DF2": 0.48, "HSE06+D3(BJ)": 0.31}}, "agreement_on_the_sign": {"heaped less flat, for the whole cluster (positive if flat is lower)": "all 4 methods agree", "binding per atom, against lone adatoms": "all 4 methods agree"}, "changes_of_form": ["Of the flat structures that r²SCAN+rVV10 followed, 4 became heaped. So the one that is given may be barely stable, or a saddle."], "structures_in_r²SCAN+rVV10": {"surface_cell_ang": [[12.86, 0.0], [-2.05, 12.69]], "flat": {"shape": "planar", "raised_atoms": 0, "distances_between_neighbours_ang": [2.66, 2.67, 2.68, 2.72], "each_atom's_nearest_in_the_slab_ang": ["F 3.29", "F 3.27", "O 3.44", "F 3.39"], "heights_over_the_clean_slab's_highest_atom_but_H_ang": [2.77, 1.32, 1.54, 1.19], "largest_move_of_a_slab_atom_but_H_ang": 0.03, "bader_charge_e": 0.12, "atoms'_Hirshfeld_moments_muB": [0.0, 0.0, 0.0, 0.0], "moment_of_the_cell_muB": 0.0, "highest_filled_and_lowest_empty_level_on_the_mesh_from_the_vacuum_eV": [-4.99, -2.8], "binding_within_the_cluster_lifted_off_and_frozen_eV": 0.68, "binding_of_that_frozen_cluster_to_the_slab_eV": 0.49, "distance_to_its_periodic_image_ang": 8.1, "atoms_from_its_middle_ang": ["Zn -0.23 2.11 1.07", "Zn -1.94 0.64 -0.39", "Zn 0.60 -0.12 -0.17", "Zn 1.58 -2.63 -0.51"], "nearest_slab_atoms_ang": ["F -0.13 2.70 -2.17", "F 3.59 -0.47 -2.17", "O -0.42 -1.57 -3.12", "O 0.70 0.78 -3.69", "O -4.16 1.63 -3.10", "F -1.92 -3.07 -1.69", "O 2.04 -1.43 -4.04", "O 3.31 -4.74 -3.10"]}, "heaped": {"shape": "three-dimensional", "raised_atoms": 1, "distances_between_neighbours_ang": [2.59, 2.6, 2.61, 2.61, 2.61, 2.61], "each_atom's_nearest_in_the_slab_ang": ["F 5.34", "F 3.38", "O 3.63", "O 3.50"], "heights_over_the_clean_slab's_highest_atom_but_H_ang": [3.94, 1.84, 1.81, 1.81], "largest_move_of_a_slab_atom_but_H_ang": 0.06, "bader_charge_e": 0.09, "atoms'_Hirshfeld_moments_muB": [0.0, 0.0, 0.0, 0.0], "moment_of_the_cell_muB": 0.0, "highest_filled_and_lowest_empty_level_on_the_mesh_from_the_vacuum_eV": [-5.82, -2.76], "binding_within_the_cluster_lifted_off_and_frozen_eV": 1.44, "binding_of_that_frozen_cluster_to_the_slab_eV": 0.3, "distance_to_its_periodic_image_ang": 10.4, "atoms_from_its_middle_ang": ["Zn -0.02 -0.02 1.59", "Zn 1.04 1.10 -0.51", "Zn -1.46 0.35 -0.54", "Zn 0.44 -1.44 -0.54"], "nearest_slab_atoms_ang": ["F 3.20 -0.09 -2.82", "F -0.59 3.11 -2.83", "O -0.87 -1.19 -3.77", "F -2.37 -2.73 -2.37", "F 3.03 3.63 -2.36"]}}, "states_in_HSE06+D3(BJ)": {"flat": {"moment_of_the_cell_muB": 0.0, "highest_filled_and_lowest_empty_level_on_the_mesh_from_the_vacuum_eV": [-4.95, -2.51]}, "heaped": {"moment_of_the_cell_muB": 0.0, "highest_filled_and_lowest_empty_level_on_the_mesh_from_the_vacuum_eV": [-5.85, -2.49]}, "clean slab": {"band_edges_from_the_vacuum_on_a_2x2_mesh_through_Gamma_eV": [-10.29, -2.06]}, "D3's_part_of_heaped_less_flat_which_can_jump_with_coordination_eV": 0.23}, "lone_adatom": {"binding_against_the_free_atom_eV": {"r²SCAN+rVV10": 0.14, "PBEsol": 0.03, "rev-vdW-DF2": 0.11, "HSE06+D3(BJ)": 0.24}, "in_r²SCAN+rVV10": {"each_atom's_nearest_in_the_slab_ang": ["F 3.54"], "heights_over_the_clean_slab's_highest_atom_but_H_ang": [1.25], "largest_move_of_a_slab_atom_but_H_ang": 0.02, "bader_charge_e": 0.05, "atoms'_Hirshfeld_moments_muB": [0.0], "moment_of_the_cell_muB": 0.0, "highest_filled_and_lowest_empty_level_on_the_mesh_from_the_vacuum_eV": [-6.4, -2.27]}}, "free_atom's_unpaired_electrons": {"r²SCAN+rVV10": 0.0, "PBEsol": 0.0, "rev-vdW-DF2": 0.0, "HSE06+D3(BJ)": 0.0}, "bulk_metal_cohesive_energy_eV": {"r²SCAN+rVV10": 1.69, "PBEsol": 1.58, "rev-vdW-DF2": 1.1}, "clean_slab_in_r²SCAN+rVV10": {"band_edges_from_the_vacuum_on_a_2x2_mesh_through_Gamma_eV": [-9.39, -2.32]}, "other_runs": "Those of the lone adatom, the clean slab and the other references are in this pair's record of two atoms, and each smaller cluster's in its own.", "run_times": ["relaxations with a learned potential, and not DFT, 5 runs (108 atoms): 1 to 22 s each on one shared H100.", "search for a cluster's structures on the learned potential PET-MAD-S v1.6.0 (108 atoms): 1,196 s on 8 vCPUs (AMD EPYC).", "search for a cluster's structures on the learned potential PET-OMat-S v1.0.0 (108 atoms): 482 s on 8 vCPUs (AMD EPYC).", "r²SCAN+rVV10 points of a first look at a cluster (first steps chosen on PET-MAD-S v1.6.0, corrected to them), in the DFT code, 6 runs (108 atoms): 118 to 338 s each on 8 vCPUs (AMD EPYC, Intel Xeon).", "r²SCAN+rVV10 points of a first look at a cluster (first steps chosen on PET-OMat-S v1.0.0, corrected to them), in the DFT code, 10 runs (108 atoms): 121 to 297 s each on 8 vCPUs (AMD EPYC, AMD EPYC 9755, Intel Xeon).", "r²SCAN+rVV10 points of a first look at a cluster, in the DFT code, 2 runs (108 atoms): 92 to 99 s each on 8 vCPUs (AMD EPYC).", "r²SCAN+rVV10 points that relax a cluster (first steps chosen on PET-MAD-S v1.6.0, corrected to them), in the DFT code, 4 runs (108 atoms): 52 to 810 s each on 8 vCPUs (AMD EPYC, Intel Xeon).", "r²SCAN+rVV10 points that relax a cluster (first steps chosen on PET-OMat-S v1.0.0, corrected to them), in the DFT code, 3 runs (108 atoms): 243 to 670 s each on 8 vCPUs (AMD EPYC, Intel Xeon).", "r²SCAN+rVV10 points that relax a cluster, in the DFT code (108 atoms): 191 s on 8 vCPUs (Intel Xeon).", "r²SCAN+rVV10 points that relax a cluster, with the search for lower states (first steps chosen on PET-OMat-S v1.0.0, corrected to them), in the DFT code (108 atoms): 446 s on 16 vCPUs (AMD EPYC).", "r²SCAN+rVV10 points that relax a cluster, with the search for lower states, in the DFT code (108 atoms): 467 s on 16 vCPUs (Intel Xeon).", "r²SCAN+rVV10 points that relax a cluster, with the search for lower states (first steps chosen on PET-MAD-S v1.6.0, corrected to them), in the DFT code (108 atoms): 165 s on 16 vCPUs (AMD EPYC).", "PBEsol points that relax a cluster, with the search for lower states (first steps chosen on PET-OMat-S v1.0.0, corrected to them), in the DFT code (108 atoms): 258 s on 16 vCPUs (Intel Xeon).", "rev-vdW-DF2 points that relax a cluster, with the search for lower states (first steps chosen on PET-OMat-S v1.0.0, corrected to them), in the DFT code (108 atoms): 220 s on 16 vCPUs (AMD EPYC).", "HSE06+D3(BJ) single point of a cluster on its slab, with the search for lower states, in the DFT code, 2 runs (108 atoms): 655 to 711 s each on 32 vCPUs (AMD EPYC).", "r²SCAN+rVV10 single points of a cluster lifted off its slab, with the search for lower states, in the DFT code, 2 runs (4 atoms): 38 to 57 s each on 8 vCPUs (AMD EPYC).", "PBEsol points that relax a cluster, with the search for lower states, in the DFT code (108 atoms): 460 s on 16 vCPUs (Intel Xeon).", "rev-vdW-DF2 points that relax a cluster, with the search for lower states, in the DFT code (108 atoms): 245 s on 16 vCPUs (Intel Xeon)."]}